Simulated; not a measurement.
{"property": "segregation of a dopant, solute or vacancy to a planar fault", "host": "InP", "host_structure": "zinc-blende", "fault": "antiphase boundary on (1 1 0)", "guest": "Be on a site of In, at a charge of −1", "series": ["Guests on sites of In at the antiphase boundary on (1 1 0) in zinc-blende InP"], "definition": "A segregation energy is that of the cell with the guest at a site, less that with it at the reference, 7.3 Å from the fault's middle. A negative one means that the fault binds the guest. The two elements change places across the boundary, so that as built like atoms bond, as many of each. As the clean fault relaxed, its two sides moved 0.7 Å sideways from the ideal structure's. The cell has a uniform background of opposite charge, and no free carriers. The record is for this charge alone, which needn't be the stable one.", "method": "r²SCAN, with plane waves and PAW, in a fixed periodic cell of 192 sites, in which the faults lie 17 Å apart and the guest 11.8 Å from its images. The learned potential PET-MAD, which knows no charge, relaxed 16 starts, with the guest or its neighbours pushed off each site. r²SCAN relaxed every atom, from each ideal site, shaken and without symmetry. The plane waves faded out smoothly about a cutoff of 360 eV, with Gaussian smearing of 0.01 eV, and energies are taken to zero width. The k-mesh was 2×2×1, shifted off Γ. The DFT code's search for lower electronic states ran on each final structure, and included magnetic ones. HSE06 and PBEsol repeated the main sites as single points on r²SCAN's structures, at 300 and 300 eV. The structures were scaled by 0.995 for PBEsol, which brings the pure host to that functional's own volume. There is no spin–orbit coupling, and no vibration or temperature. Neighbours are listed out to 3.12 Å, or to 1.22 times the nearest one's distance if that is more.", "known_errors": "No segregation energy has been checked against a measurement. Wider or longer cells moved ten guests' energies by 0.003 eV (3%) on average, and at most by 0.019. A search with about three times the starts, and harder shakes, changed one of 32 cases drawn at random by over 0.01 eV: an interstitial H, by 0.08. None of those guests had a lone pair.", "doubts": ["Some of these results are doubtful; see the notes after them."], "segregation_energy_on_the_site_nearest_the_fault's_middle_eV": {"r2SCAN": 0.13, "HSE06": 0.125, "PBEsol": 0.122}, "agreement": "The methods agree on the sign. They span 0.008, or 6% of their mean size.", "lowest_site_near_the_fault": {"height_ang": -3.08, "segregation_energy_eV": {"r2SCAN": 0.069, "HSE06": 0.069, "PBEsol": 0.065}}, "sites": [{"height_ang": -1.02, "segregation_energy_eV": {"r2SCAN": 0.13, "HSE06": 0.125, "PBEsol": 0.122}, "r2SCAN": {"without_the_guest": {"neighbours_ang": "1 P at 2.552, 2 P at 2.594, 1 In at 2.752", "bader_charge_e": 0.67}, "neighbours_ang": "1 P at 2.208, 2 P at 2.251, 1 In at 2.514", "move_off_the_site_ang": 0.19, "bader_charge_e": 1.54, "gap_on_a_mesh_that_misses_the_band_edges_eV": 1.32}}, {"height_ang": -3.08, "segregation_energy_eV": {"r2SCAN": 0.069, "HSE06": 0.069, "PBEsol": 0.065}, "r2SCAN": {"without_the_guest": {"neighbours_ang": "2 P at 2.554, 1 P at 2.573, 1 P at 2.616", "bader_charge_e": 0.97}, "neighbours_ang": "2 P at 2.252, 1 P at 2.274, 1 P at 2.357", "move_off_the_site_ang": 0.03, "bader_charge_e": 1.61, "gap_on_a_mesh_that_misses_the_band_edges_eV": 1.39}}, {"height_ang": -5.27, "segregation_energy_eV": {"r2SCAN": -0.064}, "r2SCAN": {"without_the_guest": {"neighbours_ang": "1 P at 2.545, 1 P at 2.551, 2 P at 2.558", "bader_charge_e": 0.97}, "neighbours_ang": "1 P at 2.231, 1 P at 2.250, 2 P at 2.270", "move_off_the_site_ang": 0.02, "bader_charge_e": 1.61, "gap_on_a_mesh_that_misses_the_band_edges_eV": 1.44}}, {"height_ang": -7.27, "role": "the reference", "stands_at_eV": 0.0, "r2SCAN": {"without_the_guest": {"neighbours_ang": "3 P at 2.559, 1 P at 2.564", "bader_charge_e": 0.97}, "neighbours_ang": "1 P at 2.257, 3 P at 2.268", "move_off_the_site_ang": 0.02, "bader_charge_e": 1.61, "gap_on_a_mesh_that_misses_the_band_edges_eV": 1.49}}], "clean_fault_r2SCAN": {"energy_mJ_per_m2": 469, "expansion_along_the_normal_ang": 0.007, "volume_for_each_site_ang3": 25.77}, "perfect_crystal_r2SCAN": {"space_group": "F-43m (216)", "unstrained_cell_to_which_the_indices_refer": {"a_ang": 5.907, "b_ang": 5.907, "c_ang": 5.907, "alpha": 90.0, "beta": 90.0, "gamma": 90.0}, "bulk_modulus_at_fixed_shape_and_sites_GPa": 68, "unstrained_gap_eV": 1.03}, "structures_r2SCAN": {"about": "The atoms are those nearest the guest, in Å from it, with z along the fault's normal.", "cell_ang": [[0.0, 11.814, 0.0], [-12.53, 0.0, 0.0], [0.0, 0.0, 33.429]], "at_a_height_of_-1.02_ang": ["Be 0.000 0.000 0.000", "P 0.000 -1.291 -1.791", "P 1.884 1.224 0.143", "P -1.884 1.224 0.144", "In 0.000 -1.721 1.833", "P 2.049 2.308 2.087", "P -2.049 2.308 2.087", "In 2.029 -2.859 -1.879", "In -2.029 -2.859 -1.879", "In 2.059 2.892 -1.864", "In -2.059 2.892 -1.864", "In 0.000 -0.029 -4.012", "In 4.111 -0.140 0.126", "In -4.111 -0.140 0.126", "P 0.000 -0.707 4.249", "In 0.000 3.890 2.145", "P 2.020 -3.463 2.115", "P -2.020 -3.463 2.115"], "at_the_reference": ["Be 0.000 0.000 0.000", "P 0.000 -1.320 -1.831", "P 0.000 -1.304 1.855", "P -1.861 1.295 -0.053", "P 1.861 1.295 -0.053", "In -2.019 -2.870 1.971", "In 2.019 -2.870 1.971", "In 0.000 -0.023 -4.025", "In -2.051 2.876 1.942", "In 2.051 2.876 1.942", "In 0.000 -0.010 4.079", "In -2.054 2.874 -2.059", "In 2.054 2.874 -2.059", "In -2.020 -2.878 -2.092", "In 2.020 -2.878 -2.092", "In 4.098 0.030 0.019", "In -4.098 0.030 0.019"]}, "notes_on_the_results": {"doubts": ["The two farthest sites differ by 0.064 eV, or 49% of the largest energy near the fault, so the reference is that uncertain."]}, "run_times": ["r²SCAN relaxation of the perfect crystal, in the DFT code (2 atoms): 7 s on 8 vCPUs (AMD EPYC).", "a search of a boundary's structures on the learned potential PET-MAD (32 atoms): 33 s on 16 vCPUs (Intel Xeon).", "r²SCAN relaxation of a fault, with single points of it and of the perfect crystal, in the DFT code (32 atoms): 157 s on 16 vCPUs (AMD EPYC).", "a search of a guest's sites and forms on the learned potential PET-MAD (192 atoms): 66 s on 16 vCPUs (Intel Xeon).", "r²SCAN runs of the wide cell without a guest, in the DFT code, 2 runs (192 atoms): 31 to 101 s each on 16 vCPUs (AMD EPYC).", "r²SCAN relaxation and single point of a guest at one site, in the DFT code, 4 runs (192 atoms): 371 to 893 s each on 16 vCPUs (AMD EPYC, Intel Xeon).", "HSE06 single points on r²SCAN's structures, in the DFT code (192 atoms): 1,028 s on 32 vCPUs (AMD EPYC).", "PBEsol search for the perfect crystal's volume, in the DFT code (2 atoms): 4 s on 8 vCPUs (AMD EPYC).", "PBEsol single points on r²SCAN's structures, in the DFT code, 3 runs (192 atoms): 170 to 251 s each on 16 vCPUs (AMD EPYC, AMD EPYC 9755, Intel Xeon Platinum 8488C)."]}